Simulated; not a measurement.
{"material": "Fm-3m NdSb(100) on P2₁/c Ba₃P₁₄(010)", "family": "metals on semiconductors and insulators", "design": {"substrate": "Ba3P14", "film": "NdSb", "fit": 1}, "method": "One abrupt interface between two stoichiometric slabs in vacuum, at 0 K, with the film strained to the substrate. Indices are on the axes of each space group's standard setting. Each crystal was relaxed beforehand in r²SCAN+rVV10 in VASP. The learned potential PET-MAD ranked its faces and endings, and with D3 chose the arrangement, and but for magnetic metals and some other magnets set the film's thinning and inner displacements and each slab's far face, which DFT holds as they are. r²SCAN+rVV10 in our DFT code (PAW, 480 eV, dipole correction) relaxed up to 6 Å on each side of the interface, and the same atoms of each slab alone, for up to three pairs of endings. The values are those of the pair with the highest work of separation less the cost of its two cuts, which is the potential's less what the bare slabs gain in DFT. Band edges are those of the unstrained bulk crystals in HSE06, plus any spin–orbit shift from r²SCAN in VASP, lined up by the atoms' potentials in each slab's middle, and followed to the interface along any field there.", "check_against_measurements": {"summary": "The barriers were compared with published measurements on 249 pairs, whatever face was measured and with a pair's two barriers related by its measured gap, and were 0.45 eV off for electrons and 0.53 for holes (root mean square), with the largest misses on wide gaps. Their differences between two substrates under one metal beat predicting none, though for electrons only narrowly without the gaps of over 5 eV, but those between two metals on one substrate didn't: they were 0.44 eV off against 0.38, though 70% of those measured at 0.2 eV or more had the right sign. The works were compared with those of 62 pairs, mostly from liquid drops on ceramics or glass and then raised by 28% (the median by which the solid metals' calculated surface energies exceed their liquids' measured surface tensions), and were 0.76 J/m² too high on average, most of all on nitrides, SiC and diamond, and their differences were worse than predicting none (1.04 against 0.54 J/m²). The dipole is unchecked. Where two metals' barriers were calculated to differ by 0.65 eV or more, the measured difference was typically a third of that, so a ranking of metals is the calculation's, and may not hold in real contacts. The 25 electron barriers that were calculated at 0.6 eV or less, with 1.5 eV or more for holes, were 0.5 eV too low on average. About a fifth of the library was added after this comparison: most of its magnets, ordered alloys and semimetals, every crystal of over 24 atoms, and those with Pr, Nd or a noble gas. Eleven electron barriers with those metals, seven of them Cr's, were then 0.77 eV off, or 0.43 without Cr on BN, which was 2.2 eV too low. Three more were stopped unfinished.", "properties": {"electron barrier": {"bar": "missed, with an error in a change of substrate of 0.63 eV, against a bar of 0.40 and 1.31 for predicting no change", "least_change_taken_as_resolved": "0.65 eV"}, "hole barrier": {"bar": "missed, with an error in a change of substrate of 0.80 eV, against a bar of 0.40 and 1.71 for predicting no change", "least_change_taken_as_resolved": "0.8 eV"}}, "failed": {"a barrier's change between two metals on one substrate": "an error of 0.44 eV, against a bar of 0.40 and 0.38 for predicting no change", "work of separation": "an error in a change of 1.04 J/m², against a bar of 0.45 and 0.54 for predicting no change"}}, "known_limit": "Against measurements of liquid metals on crystals with a gap, this method's works of separation did worse than predicting no change. They are those of ideal, clean faces, and can be many times the measured ones, above all on diamond, SiC and nitrides.", "warnings": ["The 4f electrons of Nd are held in the core, as for a trivalent atom, by pslibrary's PAW files with an added f projector that was set by agreement with VASP.", "Only those faces of Ba₃P₁₄ that have small cells were tried, so it may have one of lower energy.", "Nothing tests how far the two crystals would react in time, or whether this interface could be grown. Other faces, endings or oxygen contents can give very different values."], "caution": "Some of these results are doubtful; see the notes after them.", "substrate": {"formula": "Ba3P14", "space_group": "P2_1/c", "lattice_lengths_A": [6.536, 12.994, 11.892], "face": "(010)", "cells_in_the_ending": 1, "outer_planes_before_relaxing": "P, P at 0.8 Å, P at 1.2 Å, BaP at 1.6 Å (the cut goes through a plane of P₂, and leaves it partly filled, with P)", "on_the_relaxed_bare_face": "each element's outermost atom lies at a depth of 0.0 Å for P and 2.0 Å for Ba", "hse06_gap_eV": 2.43, "r2scan_rvv10_gap_without_spin_orbit_coupling_eV": 1.98, "spin_orbit_coupling_included": true, "bare_ionisation_energy_eV": 5.96, "bare_electron_affinity_eV": 3.53}, "film": {"formula": "NdSb", "space_group": "Fm-3m", "lattice_lengths_A": [6.386, 6.386, 6.386], "face": "(100)", "cells_in_the_ending": 1, "outer_planes_before_relaxing": "NdSb, NdSb at 3.2 Å", "on_the_relaxed_bare_face": "each element's outermost atom lies at a depth of 0.0 Å for Sb and 0.2 Å for Nd", "note": "The lattice lengths are the unstrained crystal's, and the bare levels the strained film's.", "bare_work_function_eV": 4.01}, "fit": "6 cells of NdSb(100) on 2 of Ba₃P₁₄(010), with [001] along [100], in 130.5 Å² and 150 atoms; the film is strained by +4.3% and +2.3% in the plane and −0.7% along its normal", "values": {"electron_barrier_eV": 0.65, "hole_barrier_eV": 1.79, "work_of_separation_J_per_m2": 0.48, "shortest_distance_across_A": 2.81, "interface_dipole_eV": -0.17}, "standard_errors": {}, "definitions": {"electron_barrier_eV": "The substrate's conduction edge less the Fermi level.", "hole_barrier_eV": "The Fermi level less the substrate's valence edge.", "work_of_separation_J_per_m2": "The energy to part the interface into two relaxed slabs, with the film still strained.", "shortest_distance_across_A": "The shortest distance between an atom of the substrate and one of the film.", "interface_dipole_eV": "How far joining raises the film's levels against the substrate's, from where a common vacuum level puts them."}, "search": ["the learned potential PET-MAD, with D3's dispersion, relaxed 32 placings, and has a work of separation of 0.60 J/m² for this one", "Ba₃P₁₄ ends, before relaxing and in one cell of its face, in P, P at 0.8 Å, P at 1.2 Å, BaP at 1.6 Å (the cut goes through a plane of P₂, and leaves it partly filled, with P)", "NdSb ends, before relaxing and in one cell of its face, in NdSb, NdSb at 3.2 Å", "the potential has no spin, and was given La in place of Nd"], "other_endings": [], "bonding": "shortest distance across 2.81 Å (Sb–P, the film's atom first); contacts within 1.17 times their covalent radii and 0.7 Å of both atoms' shortest: Sb–P 0.8 per nm² at 2.81 Å, Nd–P 4.6 per nm² at 3.02–3.52 Å, Sb–Ba 1.5 per nm² at 3.55–3.63 Å", "structure": {"cell_A": [[6.536, 0.0, 0.0], [-0.157, 19.971, 0.0], [0.0, 0.0, 44.8]], "symbols": "P P P Ba P P P P Ba P P P P Ba P P P P P P Ba P P P P Ba P P P P Ba P P P P P P Ba P P P P Ba P P P P Ba P P P P P P Ba P P P P Ba P P P P Ba P P P P P P Ba P P P P Ba P P P P Ba P P P P P P Ba P P P P Ba P P P P Ba P P P Nd Sb Nd Sb Nd Sb Nd Sb Nd Sb Nd Sb Nd Sb Nd Sb Nd Sb Nd Sb Nd Sb Nd Sb Nd Sb Nd Sb Nd Sb Nd Sb Nd Sb Nd Sb Nd Sb Nd Sb Nd Sb Nd Sb Nd Sb Nd Sb", "substrate_atoms": 102, "positions_from_the_learned_potential_A": [[4.26, 3.5, 6.51], [5.75, 2.15, 7.39], [4.53, 0.36, 7.74], [4.97, 5.82, 8.52], [2.75, 3.34, 8.0], [2.94, 1.27, 8.83], [5.94, 3.01, 9.43], [3.86, 2.96, 10.01], [6.53, 0.03, 10.24], [2.52, 6.88, 10.29], [0.5, 6.82, 11.0], [3.57, 8.58, 11.29], [3.82, 6.45, 12.09], [1.34, 3.73, 12.17], [2.1, 9.51, 12.57], [0.88, 7.73, 12.97], [5.73, 1.39, 13.11], [2.42, 6.39, 13.74], [4.19, 2.74, 13.88], [5.41, 4.51, 14.28], [4.56, 8.75, 14.71], [0.59, 1.47, 14.75], [0.32, 3.59, 15.57], [3.83, 1.83, 15.85], [5.85, 1.87, 16.56], [3.23, 4.99, 16.67], [0.61, 8.12, 16.78], [2.63, 8.15, 17.5], [6.14, 6.4, 17.78], [5.87, 8.51, 18.6], [1.9, 1.24, 18.63], [1.05, 5.47, 19.07], [2.27, 7.25, 19.47], [4.04, 3.6, 19.6], [0.73, 8.59, 20.24], [5.58, 2.25, 20.37], [4.34, 0.48, 20.79], [5.12, 6.24, 21.18], [2.65, 3.56, 21.26], [2.91, 1.45, 22.08], [6.0, 3.19, 22.34], [3.98, 3.16, 23.05], [0.07, 0.04, 22.98], [2.82, 7.98, 22.98], [1.17, 6.62, 23.36], [2.95, 9.4, 24.78], [4.25, 7.61, 24.67], [1.57, 3.61, 24.98], [1.24, 8.83, 26.07], [1.18, 6.68, 25.53], [3.3, 6.12, 25.96], [4.18, 13.48, 6.51], [5.67, 12.13, 7.39], [4.45, 10.34, 7.74], [4.89, 15.81, 8.52], [2.67, 13.32, 8.0], [2.86, 11.25, 8.83], [5.86, 13.0, 9.43], [3.78, 12.94, 10.01], [6.46, 10.01, 10.24], [2.44, 16.86, 10.29], [0.42, 16.81, 11.0], [3.49, 18.57, 11.29], [3.74, 16.44, 12.09], [1.26, 13.71, 12.17], [2.03, 19.49, 12.57], [0.8, 17.72, 12.97], [5.65, 11.38, 13.11], [2.34, 16.37, 13.74], [4.11, 12.72, 13.88], [5.33, 14.5, 14.28], [4.48, 18.73, 14.71], [0.51, 11.46, 14.75], [0.24, 13.57, 15.57], [3.75, 11.82, 15.85], [5.77, 11.85, 16.56], [3.15, 14.98, 16.67], [0.53, 18.1, 16.78], [2.55, 18.14, 17.5], [6.06, 16.38, 17.78], [5.79, 18.5, 18.6], [1.82, 11.22, 18.63], [0.97, 15.46, 19.07], [2.19, 17.23, 19.47], [3.96, 13.59, 19.6], [0.65, 18.58, 20.24], [5.5, 12.24, 20.37], [4.24, 10.49, 20.86], [5.08, 16.2, 21.11], [2.54, 13.57, 21.24], [2.73, 11.47, 22.07], [5.81, 13.08, 22.41], [3.76, 13.17, 23.09], [6.44, 9.71, 23.19], [2.98, 17.45, 23.34], [0.89, 17.06, 23.81], [3.67, 19.16, 24.61], [4.2, 17.08, 25.23], [0.98, 14.04, 24.9], [1.91, 19.83, 25.69], [0.93, 17.86, 25.86], [2.53, 16.49, 26.55], [2.53, 17.57, 38.13], [5.8, 17.57, 38.29], [5.8, 17.56, 35.02], [2.53, 17.56, 34.98], [2.55, 17.55, 31.87], [5.82, 17.57, 31.72], [5.8, 17.63, 28.47], [2.59, 17.66, 28.78], [2.64, 4.25, 38.13], [5.91, 4.25, 38.29], [5.91, 4.25, 35.02], [2.63, 4.25, 34.98], [2.56, 4.26, 31.72], [5.83, 4.26, 31.75], [5.71, 4.37, 28.59], [2.41, 4.18, 28.5], [5.93, 0.92, 38.13], [2.66, 0.92, 38.29], [2.66, 0.92, 35.02], [5.93, 0.92, 34.98], [5.9, 0.93, 31.67], [2.63, 0.9, 31.75], [2.62, 1.0, 28.53], [5.87, 1.01, 28.32], [2.59, 10.91, 38.13], [5.85, 10.91, 38.29], [5.85, 10.91, 35.02], [2.58, 10.91, 34.98], [2.63, 10.89, 31.7], [5.9, 10.96, 31.72], [5.97, 10.87, 28.5], [2.71, 11.09, 28.42], [5.88, 7.58, 38.13], [2.61, 7.58, 38.29], [2.61, 7.58, 35.02], [5.87, 7.58, 34.98], [5.87, 7.61, 31.77], [2.6, 7.59, 31.78], [2.62, 7.66, 28.46], [5.84, 7.64, 28.63], [5.83, 14.24, 38.13], [2.56, 14.24, 38.29], [2.56, 14.23, 35.02], [5.82, 14.24, 34.98], [5.9, 14.25, 31.7], [2.62, 14.25, 31.81], [2.71, 14.24, 28.7], [5.98, 14.29, 28.23]], "relaxed_positions_A": [[4.26, 3.5, 6.51], [5.75, 2.15, 7.39], [4.53, 0.36, 7.74], [4.97, 5.82, 8.52], [2.75, 3.34, 8.0], [2.94, 1.27, 8.83], [5.94, 3.01, 9.43], [3.86, 2.96, 10.01], [6.53, 0.03, 10.24], [2.52, 6.88, 10.29], [0.5, 6.82, 11.0], [3.57, 8.58, 11.29], [3.82, 6.45, 12.09], [1.34, 3.73, 12.17], [2.1, 9.51, 12.57], [0.88, 7.73, 12.97], [5.73, 1.39, 13.11], [2.42, 6.39, 13.74], [4.19, 2.74, 13.88], [5.41, 4.51, 14.28], [4.56, 8.75, 14.71], [0.59, 1.47, 14.75], [0.32, 3.59, 15.57], [3.83, 1.83, 15.85], [5.85, 1.87, 16.56], [3.23, 4.99, 16.67], [0.61, 8.12, 16.78], [2.63, 8.15, 17.5], [6.14, 6.4, 17.78], [5.87, 8.51, 18.6], [1.9, 1.24, 18.63], [1.05, 5.47, 19.07], [2.27, 7.25, 19.47], [4.04, 3.6, 19.6], [0.73, 8.59, 20.24], [5.58, 2.25, 20.37], [4.36, 0.48, 20.79], [5.14, 6.22, 21.23], [2.65, 3.54, 21.26], [2.93, 1.42, 22.09], [6.0, 3.17, 22.35], [3.97, 3.14, 23.06], [0.07, -0.0, 23.1], [2.9, 7.98, 22.96], [1.26, 6.61, 23.26], [3.0, 9.38, 24.76], [4.3, 7.59, 24.66], [1.63, 3.49, 25.17], [1.31, 8.8, 26.04], [1.24, 6.66, 25.43], [3.32, 6.13, 25.95], [4.18, 13.48, 6.51], [5.67, 12.13, 7.39], [4.45, 10.34, 7.74], [4.89, 15.81, 8.52], [2.67, 13.32, 8.0], [2.86, 11.25, 8.83], [5.86, 13.0, 9.43], [3.78, 12.94, 10.01], [6.46, 10.01, 10.24], [2.44, 16.86, 10.29], [0.42, 16.81, 11.0], [3.49, 18.57, 11.29], [3.74, 16.44, 12.09], [1.26, 13.71, 12.17], [2.03, 19.49, 12.57], [0.8, 17.72, 12.97], [5.65, 11.38, 13.11], [2.34, 16.37, 13.74], [4.11, 12.72, 13.88], [5.33, 14.5, 14.28], [4.48, 18.73, 14.71], [0.51, 11.46, 14.75], [0.24, 13.57, 15.57], [3.75, 11.82, 15.85], [5.77, 11.85, 16.56], [3.15, 14.98, 16.67], [0.53, 18.1, 16.78], [2.55, 18.14, 17.5], [6.06, 16.38, 17.78], [5.79, 18.5, 18.6], [1.82, 11.22, 18.63], [0.97, 15.46, 19.07], [2.19, 17.23, 19.47], [3.96, 13.59, 19.6], [0.65, 18.58, 20.24], [5.5, 12.24, 20.37], [4.26, 10.49, 20.84], [5.09, 16.16, 21.23], [2.54, 13.56, 21.23], [2.75, 11.45, 22.06], [5.81, 13.05, 22.41], [3.76, 13.14, 23.09], [6.48, 9.7, 23.2], [2.75, 17.49, 23.1], [0.75, 16.98, 23.81], [3.64, 18.96, 24.53], [4.06, 16.77, 24.85], [0.91, 13.97, 25.04], [1.97, 19.66, 25.72], [1.01, 17.64, 25.89], [2.7, 16.27, 26.42], [2.57, 17.6, 38.02], [5.84, 17.6, 38.18], [5.84, 17.59, 34.91], [2.56, 17.6, 34.87], [2.58, 17.58, 31.82], [5.85, 17.58, 31.71], [5.8, 17.62, 28.55], [2.55, 17.72, 28.83], [2.67, 4.28, 38.02], [5.94, 4.28, 38.18], [5.94, 4.28, 34.91], [2.67, 4.28, 34.87], [2.61, 4.27, 31.71], [5.88, 4.27, 31.75], [5.78, 4.32, 28.72], [2.47, 4.16, 28.55], [5.97, 0.96, 38.02], [2.7, 0.96, 38.18], [2.7, 0.95, 34.91], [5.96, 0.95, 34.87], [5.95, 0.93, 31.67], [2.68, 0.96, 31.75], [2.66, 0.88, 28.6], [5.91, 1.0, 28.31], [2.62, 10.94, 38.02], [5.89, 10.94, 38.18], [5.89, 10.94, 34.91], [2.62, 10.94, 34.87], [2.65, 10.91, 31.69], [5.92, 10.95, 31.72], [5.97, 10.88, 28.65], [2.72, 11.1, 28.47], [5.92, 7.61, 38.02], [2.65, 7.61, 38.18], [2.65, 7.61, 34.91], [5.91, 7.61, 34.87], [5.9, 7.62, 31.72], [2.63, 7.61, 31.73], [2.65, 7.66, 28.5], [5.86, 7.62, 28.6], [5.86, 14.27, 38.02], [2.6, 14.27, 38.18], [2.6, 14.27, 34.91], [5.86, 14.27, 34.87], [5.92, 14.28, 31.69], [2.65, 14.26, 31.78], [2.75, 14.29, 28.72], [6.0, 14.25, 28.36]], "largest_force_eV_per_A": 0.032}, "notes_on_the_results": {"warnings": ["Ba₃P₁₄'s bare levels, and so the dipole, are those of its partly filled plane, and may be far from a real surface's. So may the line-up, where the crystals hardly bond.", "NdSb has few states at its Fermi level, which its faces, strain or doping can therefore move, and it's calculated without spin–orbit coupling.", "The joined cell has rearranged, moving an atom of P in Ba₃P₁₄ by 1.3 Å, and another search could end elsewhere."]}, "run_times": ["structure search with the learned potential PET-MAD and D3 (150 atoms): 276 s on 16 vCPUs (Intel Xeon).", "r²SCAN+rVV10 potentials and edges of a bulk crystal in our DFT code (34 atoms): 13 s on 16 vCPUs (AMD EPYC).", "HSE06 band edges of a bulk crystal in our DFT code (34 atoms): 10 s on 60 vCPUs (AMD EPYC).", "r²SCAN+rVV10 relaxation of a slab in our DFT code, 3 runs (48 to 150 atoms): 124 to 2,741 s each on 16 vCPUs (Intel Xeon).", "r²SCAN+rVV10 single point of a slab in our DFT code (150 atoms): 493 s on 60 vCPUs (Intel Xeon).", "r²SCAN+rVV10 single point of a slab in our DFT code, 2 runs (48 to 102 atoms): 164 to 408 s each on 16 vCPUs (Intel Xeon)."]}